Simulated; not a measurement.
{"material": "I4/mmm Sr₂TiO₄(001) on Cmcm AgCuS(010)", "family": "junctions of semiconductors and insulators", "design": {"substrate": "AgCuS", "film": "Sr2TiO4", "fit": 1}, "method": "One abrupt interface between two stoichiometric slabs in vacuum, at 0 K, with the film strained to the substrate. Indices are on the axes of each space group's standard setting. Each crystal was relaxed beforehand in r²SCAN+rVV10 in VASP. The learned potential PET-MAD ranked its faces and endings, and with D3 chose the arrangement, and but for magnetic metals and some other magnets set the film's thinning and inner displacements and each slab's far face, which DFT holds as they are. r²SCAN+rVV10 in our DFT code (PAW, 480 eV, dipole correction) relaxed up to 6 Å on each side of the interface, and the same atoms of each slab alone, for up to three pairs of endings. The values are those of the pair with the highest work of separation less the cost of its two cuts, which is the potential's less what the bare slabs gain in DFT. Band edges are those of the unstrained bulk crystals in HSE06, plus any spin–orbit shift from r²SCAN in VASP, lined up by the atoms' potentials in each slab's middle, and followed to the interface along any field there.", "check_against_measurements": {"summary": "The valence offsets were compared with published measurements on 103 pairs, whatever face was measured, and the conduction offsets on 40, many of them derived from measured gaps. They were 0.91 and 0.93 eV off (root mean square). Half of the valence offsets were within 0.38 eV, but 19 missed by over 1 eV, and the worst by 3.9 eV. Sorted afterwards, those with a face that is said to be made neutral by a partly filled plane, or with a warning of a field, did no better than predicting no change, and those with a gap of over 6 eV were about 1.2 eV off. The work and the dipole are unchecked. About a fifth of the library was added after this comparison: most of its magnets, ordered alloys and semimetals, every crystal of over 24 atoms, and those with Pr, Nd or a noble gas.", "properties": {"valence offset": {"bar": "missed, with a mean error in a change of 0.92 eV, against a bar of 0.35 and 1.76 for predicting no change", "least_change_taken_as_resolved": "0.95 eV"}, "conduction offset": {"bar": "missed, with a mean error in a change of 0.70 eV, against a bar of 0.35 and 1.42 for predicting no change", "least_change_taken_as_resolved": "0.95 eV"}}}, "known_limit": "Our DFT code often warns that a k-mesh, which is shifted off Γ, lacks the crystal's symmetry. For 107 bulk crystals with that warning, the HSE06 gaps were within 0.1 eV of VASP's. Its effect on the slabs is untested.", "warnings": ["Nothing tests how far the two crystals would react in time, or whether this interface could be grown. Other faces, endings or oxygen contents can give very different values."], "caution": "Some of these results are doubtful; see the notes after them.", "substrate": {"formula": "AgCuS", "space_group": "Cmcm", "lattice_lengths_A": [3.934, 6.718, 8.112], "face": "(010)", "cells_in_the_ending": 1, "outer_planes_before_relaxing": "S, Ag₂Cu at 1.3 Å, Cu at 1.6 Å, S at 2.7 Å", "on_the_relaxed_bare_face": "each element's outermost atom lies at a depth of 0.0 Å for S, 1.0 Å for Cu and 1.4 Å for Ag", "hse06_gap_eV": 1.13, "r2scan_rvv10_gap_without_spin_orbit_coupling_eV": 0.47, "spin_orbit_coupling_included": true, "bare_ionisation_energy_eV": 5.74, "bare_electron_affinity_eV": 4.61}, "film": {"formula": "Sr2TiO4", "space_group": "I4/mmm", "lattice_lengths_A": [3.881, 3.881, 12.579], "face": "(001)", "cells_in_the_ending": 1, "outer_planes_before_relaxing": "SrO, TiO₂ at 2.0 Å", "on_the_relaxed_bare_face": "each element's outermost atom lies at a depth of 0.0 Å for O, 0.2 Å for Sr and 1.9 Å for Ti", "note": "The lattice lengths are the unstrained crystal's, and the bare levels the strained film's.", "hse06_gap_eV": 3.53, "r2scan_rvv10_gap_without_spin_orbit_coupling_eV": 2.43, "spin_orbit_coupling_included": true, "bare_ionisation_energy_eV": 4.93, "bare_electron_affinity_eV": 1.4}, "fit": "2 cells of Sr₂TiO₄(001) on 1 of AgCuS(010), with [010] along [100], in 31.9 Å² and 84 atoms; the film is strained by +4.5% and +1.4% in the plane and −1.6% along its normal", "values": {"valence_offset_eV": -1.63, "conduction_offset_eV": 0.77, "work_of_separation_J_per_m2": 0.61, "shortest_distance_across_A": 2.17, "interface_dipole_eV": -2.43, "alignment": "straddling (type I), with the lower conduction edge in AgCuS and the higher valence edge in AgCuS"}, "standard_errors": {}, "definitions": {"valence_offset_eV": "The film's valence edge less the substrate's.", "conduction_offset_eV": "The film's conduction edge less the substrate's.", "work_of_separation_J_per_m2": "The energy to part the interface into two relaxed slabs, with the film still strained.", "shortest_distance_across_A": "The shortest distance between an atom of the substrate and one of the film.", "interface_dipole_eV": "How far joining raises the film's levels against the substrate's, from where a common vacuum level puts them."}, "search": ["the learned potential PET-MAD, with D3's dispersion, relaxed 32 placings, and has a work of separation of 0.59 J/m² for this one", "AgCuS ends, before relaxing and in one cell of its face, in S, Ag₂Cu at 1.3 Å, Cu at 1.6 Å, S at 2.7 Å", "Sr₂TiO₄ ends, before relaxing and in one cell of its face, in SrO, TiO₂ at 2.0 Å"], "other_endings": [], "bonding": "shortest distance across 2.17 Å (O–Ag, the film's atom first); contacts within 1.17 times their covalent radii and 0.7 Å of both atoms' shortest: O–Ag 3.1 per nm² at 2.17 Å, Sr–S 6.3 per nm² at 3.07–3.08 Å, Sr–Cu 3.1 per nm² at 3.30 Å", "structure": {"cell_A": [[3.934, 0.0, 0.0], [0.0, 8.112, 0.0], [0.0, 0.0, 56.0]], "symbols": "S Cu Ag Ag Cu S S Cu Ag Ag Cu S S Cu Ag Ag Cu S S Cu Ag Ag Cu S S Cu Ag Ag Cu S S Cu Ag Ag Cu S S Cu Ag Ag Cu S O Sr Ti O O Sr O O Sr Ti O O Sr O O Sr Ti O O Sr O O Sr Ti O O Sr O O Sr Ti O O Sr O O Sr Ti O O Sr O", "substrate_atoms": 42, "positions_from_the_learned_potential_A": [[0.01, 6.08, 7.29], [1.98, 6.08, 8.35], [0.01, 4.11, 8.71], [0.01, 8.04, 8.72], [1.97, 2.01, 9.24], [0.0, 2.03, 10.0], [1.97, 6.08, 10.7], [0.01, 6.08, 11.77], [1.97, 4.08, 12.1], [1.97, 8.08, 12.11], [3.93, 2.02, 12.32], [1.97, 2.03, 13.42], [3.93, 6.08, 14.05], [1.97, 6.08, 15.14], [0.0, 4.06, 15.41], [0.0, 0.0, 15.41], [1.97, 2.03, 15.69], [0.0, 2.03, 16.78], [1.97, 6.08, 17.41], [0.0, 6.08, 18.5], [1.97, 4.06, 18.77], [1.97, 0.0, 18.77], [0.0, 2.03, 19.05], [1.97, 2.03, 20.13], [0.0, 6.08, 20.77], [1.97, 6.08, 21.86], [0.0, 4.06, 22.13], [0.0, 0.0, 22.13], [1.97, 2.03, 22.41], [0.0, 2.03, 23.49], [1.97, 6.08, 24.13], [0.0, 6.08, 25.21], [1.96, 4.03, 25.43], [1.96, 0.02, 25.44], [3.93, 2.03, 25.77], [1.96, 2.03, 26.83], [3.91, 6.1, 27.55], [1.95, 6.1, 28.31], [3.92, 4.07, 28.89], [3.91, 0.0, 28.91], [1.95, 2.03, 29.1], [3.92, 2.05, 30.19], [3.9, 3.92, 48.71], [1.96, 1.9, 48.51], [3.92, 3.93, 46.8], [1.94, 3.92, 46.79], [3.91, 1.89, 46.8], [1.95, 1.89, 44.99], [3.9, 3.92, 44.82], [1.94, 1.89, 42.55], [3.91, 3.92, 42.37], [1.94, 1.89, 40.59], [3.91, 1.89, 40.59], [1.94, 3.92, 40.59], [3.91, 3.92, 38.81], [1.94, 1.89, 38.63], [3.91, 3.92, 36.38], [1.94, 1.86, 36.16], [3.91, 3.83, 34.32], [1.94, 3.92, 34.39], [3.91, 1.94, 34.26], [1.95, 1.63, 32.59], [3.91, 7.88, 32.53], [3.9, 7.97, 48.71], [1.96, 5.95, 48.51], [3.92, 7.98, 46.8], [1.94, 7.98, 46.79], [3.91, 5.95, 46.8], [1.95, 5.95, 44.99], [3.9, 7.98, 44.82], [1.94, 5.95, 42.55], [3.91, 7.98, 42.37], [1.94, 5.95, 40.59], [3.91, 5.95, 40.59], [1.94, 7.98, 40.59], [3.91, 7.98, 38.81], [1.94, 5.95, 38.63], [3.91, 0.05, 36.39], [1.94, 5.81, 36.18], [3.91, 7.85, 34.43], [1.94, 7.97, 34.44], [3.91, 6.0, 34.56], [1.94, 5.88, 32.64], [3.9, 4.26, 32.52]], "relaxed_positions_A": [[0.01, 6.08, 7.29], [1.98, 6.08, 8.35], [0.01, 4.11, 8.71], [0.01, 8.04, 8.72], [1.97, 2.01, 9.24], [0.0, 2.03, 10.0], [1.97, 6.08, 10.7], [0.01, 6.08, 11.77], [1.97, 4.08, 12.1], [1.97, 8.08, 12.11], [3.93, 2.02, 12.32], [1.97, 2.03, 13.42], [3.93, 6.08, 14.05], [1.97, 6.08, 15.14], [0.0, 4.06, 15.41], [0.0, 0.0, 15.41], [1.97, 2.03, 15.69], [0.0, 2.03, 16.78], [1.97, 6.08, 17.41], [0.0, 6.08, 18.5], [1.97, 4.06, 18.77], [1.97, 0.0, 18.77], [0.0, 2.03, 19.05], [1.97, 2.03, 20.13], [0.0, 6.08, 20.77], [1.97, 6.08, 21.86], [0.0, 4.06, 22.13], [0.0, 0.0, 22.13], [1.97, 2.03, 22.41], [0.0, 2.03, 23.49], [1.97, 6.08, 24.13], [-0.0, 6.15, 25.26], [1.96, 4.09, 25.5], [1.96, 0.06, 25.35], [3.93, 2.06, 25.76], [1.96, 2.03, 26.76], [3.93, 6.37, 27.63], [1.96, 6.24, 28.42], [3.93, 4.23, 28.87], [3.92, -0.57, 29.93], [1.96, 2.01, 29.0], [3.93, 2.08, 29.95], [3.9, 3.85, 48.4], [1.96, 1.83, 48.2], [3.93, 3.86, 46.5], [1.95, 3.85, 46.48], [3.92, 1.82, 46.49], [1.96, 1.83, 44.69], [3.91, 3.85, 44.51], [1.95, 1.82, 42.24], [3.92, 3.85, 42.07], [1.95, 1.82, 40.29], [3.92, 1.82, 40.29], [1.95, 3.85, 40.29], [3.92, 3.85, 38.51], [1.95, 1.82, 38.33], [3.92, 3.84, 36.08], [1.95, 1.84, 35.87], [3.92, 3.78, 34.05], [1.95, 3.84, 34.12], [3.92, 1.86, 33.95], [1.96, 1.7, 32.28], [3.92, 7.72, 32.09], [3.9, 7.9, 48.4], [1.96, 5.88, 48.2], [3.93, 7.92, 46.5], [1.95, 7.91, 46.48], [3.92, 5.88, 46.49], [1.96, 5.88, 44.69], [3.91, 7.91, 44.51], [1.95, 5.88, 42.24], [3.92, 7.91, 42.07], [1.95, 5.88, 40.29], [3.92, 5.88, 40.29], [1.95, 7.91, 40.29], [3.92, 7.91, 38.51], [1.95, 5.88, 38.33], [3.92, -0.03, 36.04], [1.95, 5.74, 35.9], [3.92, 7.83, 34.17], [1.95, 7.93, 34.07], [3.92, 5.96, 34.27], [1.95, 5.82, 32.36], [3.92, 4.21, 32.27]], "largest_force_eV_per_A": 0.052}, "notes_on_the_results": {"warnings": ["The joined cell has rearranged, moving an atom of Ag in AgCuS by 1.2 Å, and another search could end elsewhere."]}, "run_times": ["structure search with the learned potential PET-MAD and D3 (84 atoms): 113 s on 16 vCPUs (Intel Xeon).", "r²SCAN+rVV10 potentials and edges of a bulk crystal in our DFT code, 2 runs (6 to 7 atoms): 4 to 9 s each on 16 vCPUs (AMD EPYC).", "HSE06 band edges of a bulk crystal in our DFT code, 2 runs (6 to 7 atoms): 5 to 13 s each on 16 vCPUs (AMD EPYC).", "r²SCAN+rVV10 relaxation of a slab in our DFT code, 3 runs (42 to 84 atoms): 68 to 1,209 s each on 16 vCPUs (Intel Xeon).", "r²SCAN+rVV10 single point of a slab in our DFT code, 3 runs (42 to 84 atoms): 66 to 379 s each on 16 vCPUs (Intel Xeon)."]}